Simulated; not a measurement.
{"series": "Adsorption of O on α-Al₂O₃(0001)", "what_changes": "how the surface is ended", "about": "These values are gathered from the members' own records, and the series may have further members that aren't given here. A pair of members is compared in the methods that have both. The methods disagree on it if two put it in opposite orders, each by more than any stated margin, and it's otherwise too close to tell if one is within that margin. Signs are counted likewise. A percentage is null where the mean size is within the margin. Agreement between methods doesn't show that they're right.", "quantities": [{"quantity": "adsorption energy, in eV", "methods_and_checks": ["Plane-wave PAW DFT, with one adsorbate in a periodic slab's cell. A learned potential proposed the poses, r²SCAN+rVV10 relaxed the best, and the other functionals took its lowest structure, which they relaxed again on metals and left as it was elsewhere, so another form may be lower in them. Each value is for the lowest structure found in which the adsorbate stays whole, counted from the clean slab and the free adsorbate, and is negative for binding. A member that reacted in every start, or in effect in its lowest structure, is missing. Reactions weren't searched for and no barrier was calculated, so a member with no remark on a lower product may be only metastable too. Members can also differ in their cell, as each one's coverage shows, and unlike surfaces in their slab's thickness and in how fully they're ended."], "members": [{"member": "bare α-Al₂O₃(0001)", "note": "0.7 per nm²; O bonded to the surface's Al at 1.77 Å; its class is unchecked against measurements", "r²SCAN+rVV10": -2.04, "rev-vdW-DF2": -2.38, "RPBE-D3": -2.05, "HSE06-D3": -1.78, "ωB97M-V": -1.9}, {"member": "chlorinated α-Al₂O₃(0001), with 5.1 terminal Cl and 5.1 bridging OH per nm²", "note": "0.7 per nm²; O bonded to the surface's Al at 1.87 Å, with 3 Al–O bonds of the slab opened, reaching below the outermost atoms; the search also met a lower product of a reaction, at -2.52 eV in r²SCAN+rVV10; its class is unchecked against measurements", "r²SCAN+rVV10": -1.71, "rev-vdW-DF2": -2.08, "RPBE-D3": -1.69, "HSE06-D3": -1.47, "ωB97M-V": -1.6}, {"member": "fluorinated α-Al₂O₃(0001), with 15.3 bridging F per nm²", "note": "0.7 per nm²; no bond to the surface; the search also met a lower product of a reaction, at -0.21 eV in r²SCAN+rVV10; its class is unchecked against measurements", "r²SCAN+rVV10": -0.1, "rev-vdW-DF2": -0.08, "RPBE-D3": -0.07, "HSE06-D3": -0.07, "ωB97M-V": -0.07}, {"member": "fluorinated α-Al₂O₃(0001), with 5.1 terminal F and 5.1 bridging F per nm²", "note": "0.7 per nm²; O bonded to the surface's Al at 1.77 Å, with 1 Al–O bond of the slab opened, reaching below the outermost atoms; its class is unchecked against measurements", "r²SCAN+rVV10": -1.33, "rev-vdW-DF2": -1.7, "RPBE-D3": -1.35, "HSE06-D3": -1.12, "ωB97M-V": -1.24}, {"member": "hydroxylated α-Al₂O₃(0001), with 15.3 bridging OH per nm²", "note": "0.7 per nm²; O bonded to the surface's O at 1.48 Å, hydrogen-bonded; its class is unchecked against measurements", "r²SCAN+rVV10": -1.16, "rev-vdW-DF2": -1.59, "RPBE-D3": -1.23, "HSE06-D3": -1.0, "ωB97M-V": -1.08}, {"member": "hydroxylated α-Al₂O₃(0001), with 5.1 terminal OH and 5.1 bridging OH per nm²", "note": "0.7 per nm²; O bonded to the surface's Al at 1.87 Å, with 2 Al–O and 1 O–H bonds of the slab opened, reaching below the outermost atoms; its class is unchecked against measurements", "r²SCAN+rVV10": -1.89, "rev-vdW-DF2": -2.26, "RPBE-D3": -1.78, "HSE06-D3": -1.63, "ωB97M-V": -1.65}], "agreement": {"margin": 0.05, "all methods": {"on_each_member's_sign": {"agree": 6, "disagree": 0}, "on_each_pair's_order": {"agree": 14, "disagree": 0, "too_close_to_tell": 1}}, "rev-vdW-DF2 against r²SCAN+rVV10": {"on_each_member's_sign": {"agree": 6, "disagree": 0}, "on_each_pair's_order": {"agree": 15, "disagree": 0}, "mean_difference": -0.31, "mean_absolute_difference_as_percent_of_the_mean_size": 23.1, "mean_absolute_difference_in_changes_between_members_as_percent_of_their_mean_size": 19.1}, "RPBE-D3 against r²SCAN+rVV10": {"on_each_member's_sign": {"agree": 6, "disagree": 0}, "on_each_pair's_order": {"agree": 15, "disagree": 0}, "mean_difference": 0.01, "mean_absolute_difference_as_percent_of_the_mean_size": 3.2, "mean_absolute_difference_in_changes_between_members_as_percent_of_their_mean_size": 8.8}, "HSE06-D3 against r²SCAN+rVV10": {"on_each_member's_sign": {"agree": 6, "disagree": 0}, "on_each_pair's_order": {"agree": 15, "disagree": 0}, "mean_difference": 0.193, "mean_absolute_difference_as_percent_of_the_mean_size": 14.1, "mean_absolute_difference_in_changes_between_members_as_percent_of_their_mean_size": 12.1}, "ωB97M-V against r²SCAN+rVV10": {"on_each_member's_sign": {"agree": 6, "disagree": 0}, "on_each_pair's_order": {"agree": 14, "disagree": 0, "too_close_to_tell": 1}, "mean_difference": 0.115, "mean_absolute_difference_as_percent_of_the_mean_size": 8.4, "mean_absolute_difference_in_changes_between_members_as_percent_of_their_mean_size": 10.2}}}]}